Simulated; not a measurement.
{"material": "P-6m2 ZrTe(10-10) on Pm-3m ScF₃(110)", "family": "metals on semiconductors and insulators", "design": {"substrate": "ScF3", "film": "ZrTe", "fit": 1}, "method": "One abrupt interface between two stoichiometric slabs in vacuum, at 0 K, with the film strained to the substrate. Indices are on the axes of each space group's standard setting. Each crystal was relaxed beforehand in r²SCAN+rVV10 in VASP. The learned potential PET-MAD ranked its faces and endings, and with D3 chose the arrangement, and but for magnetic metals and some other magnets set the film's thinning and inner displacements and each slab's far face, which DFT holds as they are. r²SCAN+rVV10 in our DFT code (PAW, 480 eV, dipole correction) relaxed up to 6 Å on each side of the interface, and the same atoms of each slab alone, for up to three pairs of endings. The values are those of the pair with the highest work of separation less the cost of its two cuts, which is the potential's less what the bare slabs gain in DFT. Band edges are those of the unstrained bulk crystals in HSE06, plus any spin–orbit shift from r²SCAN in VASP, lined up by the atoms' potentials in each slab's middle, and followed to the interface along any field there.", "check_against_measurements": {"summary": "The barriers were compared with published measurements on 249 pairs, whatever face was measured and with a pair's two barriers related by its measured gap, and were 0.45 eV off for electrons and 0.53 for holes (root mean square), with the largest misses on wide gaps. Their differences between two substrates under one metal beat predicting none, though for electrons only narrowly without the gaps of over 5 eV, but those between two metals on one substrate didn't: they were 0.44 eV off against 0.38, though 70% of those measured at 0.2 eV or more had the right sign. The works were compared with those of 62 pairs, mostly from liquid drops on ceramics or glass and then raised by 28% (the median by which the solid metals' calculated surface energies exceed their liquids' measured surface tensions), and were 0.76 J/m² too high on average, most of all on nitrides, SiC and diamond, and their differences were worse than predicting none (1.04 against 0.54 J/m²). The dipole is unchecked. Where two metals' barriers were calculated to differ by 0.65 eV or more, the measured difference was typically a third of that, so a ranking of metals is the calculation's, and may not hold in real contacts. The 25 electron barriers that were calculated at 0.6 eV or less, with 1.5 eV or more for holes, were 0.5 eV too low on average. About a fifth of the library was added after this comparison: most of its magnets, ordered alloys and semimetals, every crystal of over 24 atoms, and those with Pr, Nd or a noble gas. Eleven electron barriers with those metals, seven of them Cr's, were then 0.77 eV off, or 0.43 without Cr on BN, which was 2.2 eV too low. Three more were stopped unfinished.", "properties": {"electron barrier": {"bar": "missed, with an error in a change of substrate of 0.63 eV, against a bar of 0.40 and 1.31 for predicting no change", "least_change_taken_as_resolved": "0.65 eV"}, "hole barrier": {"bar": "missed, with an error in a change of substrate of 0.80 eV, against a bar of 0.40 and 1.71 for predicting no change", "least_change_taken_as_resolved": "0.8 eV"}}, "failed": {"a barrier's change between two metals on one substrate": "an error of 0.44 eV, against a bar of 0.40 and 0.38 for predicting no change", "work of separation": "an error in a change of 1.04 J/m², against a bar of 0.45 and 0.54 for predicting no change"}}, "known_limit": "Against measurements of liquid metals on crystals with a gap, this method's works of separation did worse than predicting no change. They are those of ideal, clean faces, and can be many times the measured ones, above all on diamond, SiC and nitrides.", "warnings": ["Nothing tests how far the two crystals would react in time, or whether this interface could be grown. Other faces, endings or oxygen contents can give very different values."], "caution": "Some of these results are doubtful; see the notes after them.", "substrate": {"formula": "ScF3", "space_group": "Pm-3m", "lattice_lengths_A": [4.032, 4.032, 4.032], "face": "(110)", "cells_in_the_ending": 1, "outer_planes_before_relaxing": "F, ScF at 1.4 Å, F₂ at 2.9 Å (the cut goes through a plane of F₂, and leaves it partly filled, with F)", "on_the_relaxed_bare_face": "each element's outermost atom lies at a depth of 0.0 Å for F and 1.8 Å for Sc", "hse06_gap_eV": 8.79, "r2scan_rvv10_gap_without_spin_orbit_coupling_eV": 6.98, "spin_orbit_coupling_included": false, "bare_ionisation_energy_eV": 12.96, "bare_electron_affinity_eV": 4.16}, "film": {"formula": "ZrTe", "space_group": "P-6m2", "lattice_lengths_A": [3.785, 3.785, 3.873], "face": "(10-10)", "cells_in_the_ending": 1, "outer_planes_before_relaxing": "Te, Zr at 1.1 Å", "on_the_relaxed_bare_face": "each element's outermost atom lies at a depth of 0.0 Å for Te and 1.2 Å for Zr", "note": "The lattice lengths are the unstrained crystal's, and the bare levels the strained film's.", "bare_work_function_eV": 4.7}, "fit": "3 cells of ZrTe(10-10) on 2 of ScF₃(110), with [0001] along [001], in 46.0 Å² and 80 atoms; the film is strained by +4.1% and +0.4% in the plane and −2.2% along its normal", "values": {"electron_barrier_eV": 1.31, "hole_barrier_eV": 7.48, "work_of_separation_J_per_m2": 0.52, "shortest_distance_across_A": 2.25, "interface_dipole_eV": -0.78}, "standard_errors": {}, "definitions": {"electron_barrier_eV": "The substrate's conduction edge less the Fermi level.", "hole_barrier_eV": "The Fermi level less the substrate's valence edge.", "work_of_separation_J_per_m2": "The energy to part the interface into two relaxed slabs, with the film still strained.", "shortest_distance_across_A": "The shortest distance between an atom of the substrate and one of the film.", "interface_dipole_eV": "How far joining raises the film's levels against the substrate's, from where a common vacuum level puts them."}, "search": ["the learned potential PET-MAD, with D3's dispersion, relaxed 32 placings, and has a work of separation of 0.58 J/m² for this one", "ScF₃ ends, before relaxing and in one cell of its face, in F, ScF at 1.4 Å, F₂ at 2.9 Å (the cut goes through a plane of F₂, and leaves it partly filled, with F)", "ZrTe ends, before relaxing and in one cell of its face, in Te, Zr at 1.1 Å"], "other_endings": [], "bonding": "shortest distance across 2.25 Å (Zr–F, the film's atom first); contacts within 1.17 times their covalent radii and 0.7 Å of both atoms' shortest: Zr–F 4.4 per nm² at 2.25 Å, Te–Sc 4.4 per nm² at 3.20–3.21 Å", "structure": {"cell_A": [[4.032, 0.0, 0.0], [0.0, 11.403, 0.0], [0.0, 0.0, 44.8]], "symbols": "F Sc F F F Sc F F F Sc F F F Sc F F F Sc F F F Sc F F F Sc F F F Sc F F F Sc F F F Sc F F F Sc F F F Sc F F F Sc F F F Sc F F Zr Te Zr Te Zr Te Zr Te Zr Te Zr Te Zr Te Zr Te Zr Te Zr Te Zr Te Zr Te", "substrate_atoms": 56, "positions_from_the_learned_potential_A": [[4.03, 0.72, 6.55], [0.01, 0.01, 8.24], [2.02, 11.17, 8.27], [4.03, 4.08, 9.47], [0.0, 1.38, 9.64], [0.0, 2.85, 11.03], [2.02, 2.85, 11.06], [0.0, 1.43, 12.45], [0.0, 4.28, 12.45], [0.0, 0.0, 13.87], [2.02, 0.0, 13.87], [0.0, 4.28, 15.3], [0.0, 1.43, 15.3], [0.0, 2.85, 16.72], [2.02, 2.85, 16.72], [0.0, 1.43, 18.15], [0.0, 4.28, 18.15], [0.0, 0.0, 19.57], [2.02, 0.0, 19.57], [0.0, 4.28, 21.0], [0.0, 1.43, 21.0], [4.02, 2.85, 22.35], [2.01, 2.85, 22.42], [4.01, 1.51, 23.88], [4.01, 4.2, 23.87], [4.0, 0.03, 25.14], [2.01, 11.4, 24.9], [0.54, 0.92, 26.81], [4.03, 6.42, 6.55], [0.01, 5.71, 8.24], [2.02, 5.47, 8.27], [4.03, 9.79, 9.47], [0.0, 7.08, 9.64], [0.0, 8.56, 11.03], [2.02, 8.55, 11.06], [0.0, 7.13, 12.45], [0.0, 9.98, 12.45], [0.0, 5.7, 13.87], [2.02, 5.7, 13.87], [0.0, 9.98, 15.3], [0.0, 7.13, 15.3], [0.0, 8.55, 16.72], [2.02, 8.55, 16.72], [0.0, 7.13, 18.15], [0.0, 9.98, 18.15], [0.0, 5.7, 19.57], [2.02, 5.7, 19.57], [0.0, 9.98, 21.0], [0.0, 7.13, 21.0], [0.02, 8.55, 22.38], [2.03, 8.55, 22.44], [0.02, 7.25, 23.96], [0.02, 9.87, 23.95], [4.0, 5.67, 25.14], [2.01, 5.71, 24.9], [0.54, 4.8, 26.81], [0.64, 2.87, 38.25], [2.66, 4.77, 37.78], [0.64, 0.95, 35.57], [2.66, 2.85, 34.48], [0.64, 2.86, 32.34], [2.66, 4.76, 31.24], [0.63, 0.95, 29.05], [2.62, 2.86, 27.96], [0.64, 6.67, 38.25], [2.66, 8.57, 37.78], [0.64, 4.75, 35.57], [2.66, 6.65, 34.48], [0.65, 6.65, 32.35], [2.67, 8.56, 31.34], [0.63, 4.76, 29.05], [2.68, 6.8, 27.97], [0.64, 10.47, 38.25], [2.66, 0.97, 37.78], [0.64, 8.55, 35.57], [2.66, 10.45, 34.48], [0.65, 10.47, 32.35], [2.66, 0.96, 31.24], [0.66, 8.56, 29.24], [2.68, 10.32, 27.96]], "relaxed_positions_A": [[4.03, 0.72, 6.55], [0.01, 0.01, 8.24], [2.02, 11.17, 8.27], [4.03, 4.08, 9.47], [0.0, 1.38, 9.64], [0.0, 2.85, 11.03], [2.02, 2.85, 11.06], [0.0, 1.43, 12.45], [0.0, 4.28, 12.45], [0.0, 0.0, 13.87], [2.02, 0.0, 13.87], [0.0, 4.28, 15.3], [0.0, 1.43, 15.3], [0.0, 2.85, 16.72], [2.02, 2.85, 16.72], [0.0, 1.43, 18.15], [0.0, 4.28, 18.15], [0.0, 0.0, 19.57], [2.02, 0.0, 19.57], [0.0, 4.28, 21.0], [0.0, 1.43, 21.0], [4.01, 2.85, 22.4], [1.99, 2.85, 22.38], [3.98, 1.49, 23.87], [3.98, 4.22, 23.87], [3.97, 0.02, 25.19], [1.98, 11.37, 24.84], [0.6, 0.97, 26.76], [4.03, 6.42, 6.55], [0.01, 5.71, 8.24], [2.02, 5.47, 8.27], [4.03, 9.79, 9.47], [0.0, 7.08, 9.64], [0.0, 8.56, 11.03], [2.02, 8.55, 11.06], [0.0, 7.13, 12.45], [0.0, 9.98, 12.45], [0.0, 5.7, 13.87], [2.02, 5.7, 13.87], [0.0, 9.98, 15.3], [0.0, 7.13, 15.3], [0.0, 8.55, 16.72], [2.02, 8.55, 16.72], [0.0, 7.13, 18.15], [0.0, 9.98, 18.15], [0.0, 5.7, 19.57], [2.02, 5.7, 19.57], [0.0, 9.98, 21.0], [0.0, 7.13, 21.0], [0.01, 8.55, 22.42], [2.02, 8.55, 22.39], [0.01, 7.24, 23.94], [0.01, 9.88, 23.93], [3.97, 5.69, 25.19], [1.98, 5.73, 24.84], [0.6, 4.74, 26.77], [0.67, 2.87, 38.19], [2.69, 4.78, 37.72], [0.67, 0.96, 35.51], [2.69, 2.86, 34.42], [0.67, 2.86, 32.28], [2.69, 4.75, 31.19], [0.66, 0.98, 29.01], [2.65, 2.86, 27.97], [0.67, 6.68, 38.19], [2.69, 8.58, 37.72], [0.67, 4.76, 35.51], [2.69, 6.66, 34.42], [0.68, 6.65, 32.29], [2.7, 8.56, 31.28], [0.66, 4.73, 29.01], [2.72, 6.78, 27.93], [0.67, 10.48, 38.19], [2.69, 0.97, 37.72], [0.67, 8.56, 35.51], [2.69, 10.46, 34.42], [0.68, 10.47, 32.29], [2.69, 0.96, 31.19], [0.69, 8.56, 29.18], [2.72, 10.33, 27.93]], "largest_force_eV_per_A": 0.05}, "notes_on_the_results": {"warnings": ["ScF₃'s bare levels, and so the dipole, are those of its partly filled plane, and may be far from a real surface's. So may the line-up, where the crystals hardly bond.", "The joined cell has rearranged, moving an atom of F in ScF₃ by 2.5 Å, and another search could end elsewhere.", "Alone, the slab of ScF₃ has rearranged, moving an atom of F by 1.5 Å. Its bare levels are that slab's, and the work is measured against it."]}, "run_times": ["structure search with the learned potential PET-MAD and D3 (80 atoms): 147 s on 16 vCPUs (AMD EPYC).", "r²SCAN+rVV10 potentials and edges of a bulk crystal in our DFT code (4 atoms): 6 s on 16 vCPUs (AMD EPYC).", "HSE06 band edges of a bulk crystal in our DFT code (4 atoms): 5 s on 16 vCPUs (AMD EPYC).", "r²SCAN+rVV10 relaxation of a slab in our DFT code, 3 runs (24 to 80 atoms): 58 to 167 s each on 16 vCPUs (Intel Xeon).", "r²SCAN+rVV10 single point of a slab in our DFT code, 3 runs (24 to 80 atoms): 51 to 177 s each on 16 vCPUs (Intel Xeon)."]}